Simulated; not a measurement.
{"material": "Fm-3m CeO₂(110) on Pnma CaSnO₃(100)", "family": "junctions of semiconductors and insulators", "design": {"substrate": "CaSnO3", "film": "CeO2", "fit": 1}, "method": "One abrupt interface between two stoichiometric slabs in vacuum, at 0 K, with the film strained to the substrate. Indices are on the axes of each space group's standard setting. Each crystal was relaxed beforehand in r²SCAN+rVV10 in VASP. The learned potential PET-MAD ranked its faces and endings, and with D3 chose the arrangement, and but for magnetic metals and some other magnets set the film's thinning and inner displacements and each slab's far face, which DFT holds as they are. r²SCAN+rVV10 in our DFT code (PAW, 480 eV, dipole correction) relaxed up to 6 Å on each side of the interface, and the same atoms of each slab alone, for up to three pairs of endings. The values are those of the pair with the highest work of separation less the cost of its two cuts, which is the potential's less what the bare slabs gain in DFT. Band edges are those of the unstrained bulk crystals in HSE06, plus any spin–orbit shift from r²SCAN in VASP, lined up by the atoms' potentials in each slab's middle, and followed to the interface along any field there.", "check_against_measurements": {"summary": "The valence offsets were compared with published measurements on 103 pairs, whatever face was measured, and the conduction offsets on 40, many of them derived from measured gaps. They were 0.91 and 0.93 eV off (root mean square). Half of the valence offsets were within 0.38 eV, but 19 missed by over 1 eV, and the worst by 3.9 eV. Sorted afterwards, those with a face that is said to be made neutral by a partly filled plane, or with a warning of a field, did no better than predicting no change, and those with a gap of over 6 eV were about 1.2 eV off. The work and the dipole are unchecked. About a fifth of the library was added after this comparison: most of its magnets, ordered alloys and semimetals, every crystal of over 24 atoms, and those with Pr, Nd or a noble gas.", "properties": {"valence offset": {"bar": "missed, with a mean error in a change of 0.92 eV, against a bar of 0.35 and 1.76 for predicting no change", "least_change_taken_as_resolved": "0.95 eV"}, "conduction offset": {"bar": "missed, with a mean error in a change of 0.70 eV, against a bar of 0.35 and 1.42 for predicting no change", "least_change_taken_as_resolved": "0.95 eV"}}}, "warnings": ["Nothing tests how far the two crystals would react in time, or whether this interface could be grown. Other faces, endings or oxygen contents can give very different values."], "substrate": {"formula": "CaSnO3", "space_group": "Pnma", "lattice_lengths_A": [5.683, 7.885, 5.51], "face": "(100)", "cells_in_the_ending": 1, "outer_planes_before_relaxing": "O₂, CaO at 0.9 Å, Sn₂O at 1.2 Å, Ca at 1.4 Å", "on_the_relaxed_bare_face": "each element's outermost atom lies at a depth of 0.0 Å for O, 0.6 Å for Ca and 1.0 Å for Sn", "hse06_gap_eV": 4.21, "r2scan_rvv10_gap_without_spin_orbit_coupling_eV": 3.25, "spin_orbit_coupling_included": true, "bare_ionisation_energy_eV": 8.12, "bare_electron_affinity_eV": 3.91}, "film": {"formula": "CeO2", "space_group": "Fm-3m", "lattice_lengths_A": [5.422, 5.422, 5.422], "face": "(110)", "cells_in_the_ending": 1, "outer_planes_before_relaxing": "CeO₂, CeO₂ at 1.9 Å", "on_the_relaxed_bare_face": "each element's outermost atom lies at a depth of 0.0 Å for O and 0.1 Å for Ce", "note": "The lattice lengths are the unstrained crystal's, and the bare levels the strained film's.", "hse06_gap_eV": 3.48, "r2scan_rvv10_gap_without_spin_orbit_coupling_eV": 2.23, "spin_orbit_coupling_included": true, "bare_ionisation_energy_eV": 6.14, "bare_electron_affinity_eV": 2.66}, "fit": "2 cells of CeO₂(110) on 1 of CaSnO₃(100), with [001] along [001], in 43.4 Å² and 130 atoms; the film is strained by +2.8% and +1.6% in the plane and −2.0% along its normal", "values": {"valence_offset_eV": 1.07, "conduction_offset_eV": 0.34, "work_of_separation_J_per_m2": 1.41, "shortest_distance_across_A": 2.3, "interface_dipole_eV": -0.91, "alignment": "staggered (type II), with the lower conduction edge in CaSnO₃ and the higher valence edge in CeO₂"}, "standard_errors": {}, "definitions": {"valence_offset_eV": "The film's valence edge less the substrate's.", "conduction_offset_eV": "The film's conduction edge less the substrate's.", "work_of_separation_J_per_m2": "The energy to part the interface into two relaxed slabs, with the film still strained.", "shortest_distance_across_A": "The shortest distance between an atom of the substrate and one of the film.", "interface_dipole_eV": "How far joining raises the film's levels against the substrate's, from where a common vacuum level puts them."}, "search": ["the learned potential PET-MAD, with D3's dispersion, relaxed 32 placings, and has a work of separation of 1.55 J/m² for this one", "CaSnO₃ ends, before relaxing and in one cell of its face, in O₂, CaO at 0.9 Å, Sn₂O at 1.2 Å, Ca at 1.4 Å", "CeO₂ ends, before relaxing and in one cell of its face, in CeO₂, CeO₂ at 1.9 Å"], "other_endings": [], "bonding": "shortest distance across 2.30 Å (Ce–O, the film's atom first); contacts within 1.17 times their covalent radii and 0.7 Å of both atoms' shortest: Ce–O 4.6 per nm² at 2.30 Å, O–Ca 4.6 per nm² at 2.31–2.40 Å", "structure": {"cell_A": [[5.51, 0.0, 0.0], [0.0, 7.885, 0.0], [0.0, 0.0, 51.2]], "symbols": "O O Ca O Sn Sn O Ca O O O O Ca O Sn Sn O Ca O O O O Ca O Sn Sn O Ca O O O O Ca O Sn Sn O Ca O O O O Ca O Sn Sn O Ca O O O O Ca O Sn Sn O Ca O O O O Ca O Sn Sn O Ca O O Ce O O Ce O O Ce O O Ce O O Ce O O Ce O O Ce O O Ce O O Ce O O Ce O O Ce O O Ce O O Ce O O Ce O O Ce O O Ce O O Ce O O Ce O O Ce O O Ce O O", "substrate_atoms": 70, "positions_from_the_learned_potential_A": [[3.82, 3.8, 6.65], [3.82, 0.14, 6.65], [2.99, 5.92, 7.28], [0.67, 1.97, 7.31], [5.47, 0.09, 7.69], [5.47, 3.85, 7.69], [5.25, 5.91, 7.73], [2.87, 1.97, 7.67], [1.73, 4.33, 8.64], [1.73, 7.5, 8.64], [4.53, 3.56, 9.45], [4.53, 0.38, 9.45], [0.1, 5.91, 10.14], [2.2, 1.97, 10.16], [2.76, 0.02, 10.41], [2.76, 3.92, 10.41], [3.31, 5.91, 10.57], [5.47, 1.97, 10.8], [1.11, 4.37, 11.58], [1.12, 7.46, 11.58], [3.84, 3.52, 12.13], [3.84, 0.43, 12.13], [2.68, 5.91, 12.97], [0.57, 1.97, 13.06], [0.0, 0.0, 13.27], [0.0, 3.94, 13.27], [4.94, 5.91, 13.49], [2.83, 1.97, 13.58], [1.67, 4.37, 14.41], [1.67, 7.46, 14.41], [4.42, 3.52, 14.97], [4.42, 0.43, 14.97], [0.08, 5.91, 15.81], [2.19, 1.97, 15.9], [2.76, 0.0, 16.11], [2.76, 3.94, 16.11], [3.32, 5.91, 16.33], [5.43, 1.97, 16.42], [1.09, 4.37, 17.26], [1.09, 7.46, 17.26], [3.84, 3.52, 17.81], [3.84, 0.43, 17.81], [2.68, 5.91, 18.65], [0.57, 1.97, 18.74], [0.0, 0.0, 18.96], [0.0, 3.94, 18.96], [4.94, 5.91, 19.17], [2.83, 1.97, 19.26], [1.67, 4.37, 20.1], [1.67, 7.46, 20.1], [4.41, 3.54, 20.69], [4.41, 0.4, 20.69], [0.03, 5.91, 21.41], [2.23, 1.97, 21.61], [2.74, 7.87, 21.82], [2.74, 3.96, 21.82], [3.29, 5.91, 22.11], [5.5, 1.97, 21.98], [0.95, 4.31, 22.77], [0.95, 7.51, 22.78], [3.64, 3.58, 23.7], [3.63, 0.37, 23.7], [2.64, 5.92, 24.59], [0.31, 1.97, 24.38], [5.46, 7.83, 24.46], [5.46, 4.0, 24.45], [4.87, 5.92, 24.8], [2.56, 1.98, 25.19], [1.53, 4.12, 25.64], [1.53, 7.72, 25.64], [4.13, 5.92, 44.42], [5.43, 3.94, 44.55], [2.85, 0.01, 44.55], [1.38, 3.95, 42.87], [2.75, 5.92, 42.74], [5.5, 5.92, 42.74], [4.13, 5.93, 40.81], [5.51, 3.95, 40.86], [2.77, 3.95, 40.86], [1.38, 0.01, 39.0], [2.75, 5.92, 39.0], [0.0, 5.92, 39.0], [4.13, 5.92, 37.12], [5.51, 0.01, 37.12], [2.76, 3.95, 37.12], [1.38, 3.95, 35.24], [2.75, 5.92, 35.24], [0.0, 5.92, 35.24], [4.13, 5.92, 33.36], [5.51, 3.95, 33.36], [2.76, 0.01, 33.36], [1.38, 3.93, 31.54], [2.75, 5.92, 31.49], [0.01, 5.92, 31.52], [4.13, 5.93, 29.56], [5.48, 3.95, 29.68], [2.76, 3.91, 29.63], [1.37, 4.02, 27.92], [2.71, 5.92, 27.81], [0.08, 5.92, 27.89], [4.13, 1.98, 44.42], [5.43, 0.0, 44.55], [2.85, 3.95, 44.55], [1.38, 0.01, 42.87], [2.75, 1.98, 42.74], [5.5, 1.98, 42.74], [4.13, 1.98, 40.81], [5.51, 0.01, 40.86], [2.77, 0.01, 40.86], [1.38, 3.95, 39.0], [2.75, 1.98, 39.0], [0.0, 1.98, 39.0], [4.13, 1.98, 37.12], [5.51, 3.95, 37.12], [2.76, 0.01, 37.12], [1.38, 0.01, 35.24], [2.75, 1.98, 35.24], [0.0, 1.98, 35.24], [4.13, 1.98, 33.36], [5.51, 0.01, 33.36], [2.76, 3.95, 33.36], [1.38, 0.03, 31.54], [2.74, 1.98, 31.52], [0.01, 1.98, 31.51], [4.16, 1.98, 29.47], [5.48, 0.01, 29.67], [2.76, 0.04, 29.63], [1.37, 7.84, 27.92], [2.72, 1.96, 27.56], [0.07, 1.98, 27.84]], "relaxed_positions_A": [[3.82, 3.8, 6.65], [3.82, 0.14, 6.65], [2.99, 5.92, 7.28], [0.67, 1.97, 7.31], [5.47, 0.09, 7.69], [5.47, 3.85, 7.69], [5.25, 5.91, 7.73], [2.87, 1.97, 7.67], [1.73, 4.33, 8.64], [1.73, 7.5, 8.64], [4.53, 3.56, 9.45], [4.53, 0.38, 9.45], [0.1, 5.91, 10.14], [2.2, 1.97, 10.16], [2.76, 0.02, 10.41], [2.76, 3.92, 10.41], [3.31, 5.91, 10.57], [5.47, 1.97, 10.8], [1.11, 4.37, 11.58], [1.12, 7.46, 11.58], [3.84, 3.52, 12.13], [3.84, 0.43, 12.13], [2.68, 5.91, 12.97], [0.57, 1.97, 13.06], [0.0, 0.0, 13.27], [0.0, 3.94, 13.27], [4.94, 5.91, 13.49], [2.83, 1.97, 13.58], [1.67, 4.37, 14.41], [1.67, 7.46, 14.41], [4.42, 3.52, 14.97], [4.42, 0.43, 14.97], [0.08, 5.91, 15.81], [2.19, 1.97, 15.9], [2.76, 0.0, 16.11], [2.76, 3.94, 16.11], [3.32, 5.91, 16.33], [5.43, 1.97, 16.42], [1.09, 4.37, 17.26], [1.09, 7.46, 17.26], [3.84, 3.52, 17.81], [3.84, 0.43, 17.81], [2.68, 5.91, 18.65], [0.57, 1.97, 18.74], [0.0, 0.0, 18.96], [0.0, 3.94, 18.96], [4.94, 5.91, 19.17], [2.83, 1.97, 19.26], [1.67, 4.37, 20.1], [1.67, 7.46, 20.1], [4.39, 3.53, 20.66], [4.39, 0.41, 20.66], [0.07, 5.91, 21.38], [2.28, 1.97, 21.61], [2.76, 7.85, 21.86], [2.76, 3.98, 21.86], [3.34, 5.91, 21.99], [5.54, 1.97, 21.92], [0.91, 4.26, 22.69], [0.92, 7.57, 22.69], [3.62, 3.59, 23.74], [3.62, 0.35, 23.74], [2.73, 5.92, 25.38], [0.33, 1.97, 24.31], [5.47, 7.83, 24.4], [5.47, 4.0, 24.4], [4.92, 5.91, 24.81], [2.53, 1.97, 25.23], [1.45, 4.05, 25.7], [1.45, 7.78, 25.7], [4.01, 5.92, 44.51], [5.3, 3.94, 44.63], [2.73, 0.0, 44.64], [1.25, 3.95, 42.95], [2.63, 5.92, 42.82], [5.38, 5.91, 42.82], [4.01, 5.92, 40.9], [5.38, 3.94, 40.95], [2.64, 3.94, 40.95], [1.26, 0.0, 39.08], [2.63, 5.92, 39.08], [-0.12, 5.92, 39.08], [4.01, 5.92, 37.2], [5.39, 0.0, 37.2], [2.64, 3.95, 37.2], [1.26, 3.95, 35.33], [2.63, 5.92, 35.33], [-0.12, 5.92, 35.33], [4.01, 5.92, 33.45], [5.39, 3.94, 33.45], [2.64, 0.0, 33.45], [1.25, 3.94, 31.61], [2.64, 5.92, 31.56], [-0.1, 5.92, 31.58], [4.01, 5.92, 29.62], [5.33, 3.92, 29.74], [2.61, 3.93, 29.67], [1.22, 3.94, 27.98], [2.63, 5.92, 27.69], [-0.02, 5.92, 27.97], [4.01, 1.98, 44.51], [5.3, -0.01, 44.63], [2.73, 3.95, 44.64], [1.25, 0.0, 42.95], [2.63, 1.97, 42.82], [5.38, 1.97, 42.82], [4.01, 1.98, 40.9], [5.38, 0.0, 40.95], [2.64, 0.0, 40.95], [1.26, 3.95, 39.08], [2.63, 1.97, 39.08], [-0.12, 1.97, 39.08], [4.01, 1.97, 37.2], [5.39, 3.94, 37.2], [2.64, 0.0, 37.2], [1.26, 0.0, 35.33], [2.63, 1.97, 35.33], [-0.12, 1.97, 35.33], [4.01, 1.97, 33.45], [5.39, 0.0, 33.45], [2.64, 3.95, 33.45], [1.25, 0.01, 31.61], [2.64, 1.97, 31.56], [-0.1, 1.97, 31.59], [4.01, 1.97, 29.6], [5.33, 0.02, 29.74], [2.61, 0.02, 29.67], [1.22, 7.89, 27.98], [2.57, 1.97, 27.63], [-0.08, 1.97, 27.88]], "largest_force_eV_per_A": 0.041}, "run_times": ["structure search with the learned potential PET-MAD and D3 (130 atoms): 245 s on 16 vCPUs (AMD EPYC).", "r²SCAN+rVV10 potentials and edges of a bulk crystal in our DFT code (20 atoms): 6 s on 16 vCPUs (AMD EPYC).", "HSE06 band edges of a bulk crystal in our DFT code (20 atoms): 8 s on 60 vCPUs (AMD EPYC).", "r²SCAN+rVV10 potentials and edges of a bulk crystal in our DFT code (3 atoms): 14 s on 16 vCPUs (AMD EPYC).", "HSE06 band edges of a bulk crystal in our DFT code (3 atoms): 74 s on 16 vCPUs (AMD EPYC).", "r²SCAN+rVV10 relaxation of a slab in our DFT code, 4 runs (60 to 130 atoms): 1,156 to 4,722 s each on 16 vCPUs (AMD EPYC, Intel Xeon).", "r²SCAN+rVV10 single point of a slab in our DFT code, 2 runs (60 to 130 atoms): 235 to 2,261 s each on 16 vCPUs (AMD EPYC).", "r²SCAN+rVV10 relaxation of a slab in our DFT code (70 atoms): 46 s on 16 vCPUs (AMD EPYC).", "r²SCAN+rVV10 single point of a slab in our DFT code (70 atoms): 35 s on 16 vCPUs (AMD EPYC)."]}